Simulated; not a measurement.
{"series": "Adsorption of AlMe3 on TiN(111), beyond DFT", "what_changes": "how the surface is ended", "about": "These values are gathered from the members' own records, and the series may have further members that aren't given here. A pair of members is compared in the methods that have both. The methods disagree on it if two put it in opposite orders, each by more than any stated margin, and it's otherwise too close to tell if one is within that margin. Signs are counted likewise. A percentage is null where the mean size is within the margin. Agreement between methods doesn't show that they're right.", "quantities": [{"quantity": "adsorption energy, in eV", "methods_and_checks": ["Plane-wave PAW DFT, with one adsorbate in a periodic slab's cell. A learned potential proposed the poses, r²SCAN+rVV10 relaxed the best, and the other functionals took its lowest structure, which they relaxed again on metals and left as it was elsewhere, so another form may be lower in them. Each value is for the lowest structure found in which the adsorbate stays whole, counted from the clean slab and the free adsorbate, and is negative for binding. A member that reacted in every start, or in effect in its lowest structure, is missing. Reactions weren't searched for and no barrier was calculated, so a member with no remark on a lower product may be only metastable too. Members can also differ in their cell, as each one's coverage shows, and unlike surfaces in their slab's thickness and in how fully they're ended. The methods beyond DFT are single points on r²SCAN+rVV10's structures. The RPA takes the whole slab and PBEsol's orbitals, and rSE adds renormalised single excitations. A CCSD(T)-corrected value is RPA+rSE's on the slab, or failing that r²SCAN+rVV10's, plus CCSD(T)'s difference from it on a capped cluster."], "members": [{"member": "TiN(111), with a full layer of NH in the places of the next N", "note": "1.1 per nm²; Al bonded to the surface's N at 2.04 Å; counted from the monomer, though its vapour can be largely dimers; in r²SCAN+rVV10 its class is unchecked against measurements; in RPA its class is unchecked against measurements", "RPA": -0.74, "r²SCAN+rVV10": -1.0, "rev-vdW-DF2": -0.8, "vdW-DF2": -0.47}, {"member": "TiN(111), with a full layer of O in the places of the next N", "note": "1.1 per nm²; C bonded to the surface's Ti at 2.14 Å, with 3 Ti–N bonds of the slab opened; counted from the monomer, though its vapour can be largely dimers; the search also met a lower product of a reaction, at -1.63 eV in r²SCAN+rVV10; in r²SCAN+rVV10 its class is unchecked against measurements; in RPA its class is unchecked against measurements", "RPA": -0.84, "r²SCAN+rVV10": -1.1, "rev-vdW-DF2": -0.91}, {"member": "TiN(111), with a full layer of O in the places of the next N, and H on one O in three", "note": "1.1 per nm²; Al bonded to the surface's O at 1.91 Å; counted from the monomer, though its vapour can be largely dimers; in r²SCAN+rVV10 its class is unchecked against measurements; in RPA its class is unchecked against measurements", "RPA": -1.43, "r²SCAN+rVV10": -1.7, "rev-vdW-DF2": -1.46, "vdW-DF2": -1.22}], "agreement": {"margin": 0.05, "all methods": {"on_each_member's_sign": {"agree": 3, "disagree": 0}, "on_each_pair's_order": {"agree": 3, "disagree": 0}}, "r²SCAN+rVV10 against RPA": {"on_each_member's_sign": {"agree": 3, "disagree": 0}, "on_each_pair's_order": {"agree": 3, "disagree": 0}, "mean_difference": -0.263, "mean_absolute_difference_as_percent_of_the_mean_size": 26.2, "mean_absolute_difference_in_changes_between_members_as_percent_of_their_mean_size": 1.4}, "rev-vdW-DF2 against RPA": {"on_each_member's_sign": {"agree": 3, "disagree": 0}, "on_each_pair's_order": {"agree": 3, "disagree": 0}, "mean_difference": -0.0533, "mean_absolute_difference_as_percent_of_the_mean_size": 5.3, "mean_absolute_difference_in_changes_between_members_as_percent_of_their_mean_size": 5.8}, "vdW-DF2 against RPA": {"on_each_member's_sign": {"agree": 2, "disagree": 0}, "on_each_pair's_order": {"agree": 1, "disagree": 0}, "mean_difference": 0.24, "mean_absolute_difference_as_percent_of_the_mean_size": 22.1, "mean_absolute_difference_in_changes_between_members_as_percent_of_their_mean_size": 8.7}}}]}